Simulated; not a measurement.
{"series": "Adsorption of MeOH on anatase TiO₂(001)", "what_changes": "how the surface is ended", "about": "These values are gathered from the members' own records, and the series may have further members that aren't given here. A pair of members is compared in the methods that have both. The methods disagree on it if two put it in opposite orders, each by more than any stated margin, and it's otherwise too close to tell if one is within that margin. Signs are counted likewise. A percentage is null where the mean size is within the margin. Agreement between methods doesn't show that they're right.", "quantities": [{"quantity": "adsorption energy, in eV", "methods_and_checks": ["Plane-wave PAW DFT, with one adsorbate in a periodic slab's cell. A learned potential proposed the poses, r²SCAN+rVV10 relaxed the best, and the other functionals took its lowest structure, which they relaxed again on metals and left as it was elsewhere, so another form may be lower in them. Each value is for the lowest structure found in which the adsorbate stays whole, counted from the clean slab and the free adsorbate, and is negative for binding. A member that reacted in every start, or in effect in its lowest structure, is missing. Reactions weren't searched for and no barrier was calculated, so a member with no remark on a lower product may be only metastable too. Members can also differ in their cell, as each one's coverage shows, and unlike surfaces in their slab's thickness and in how fully they're ended."], "members": [{"member": "bare anatase TiO₂(001)", "note": "0.8 per nm²; O bonded to the surface's Ti at 2.14 Å; counted from a metastable form of the clean slab; the search also met a lower product of a reaction, at -2.34 eV in r²SCAN+rVV10", "r²SCAN+rVV10": -1.11, "rev-vdW-DF2": -0.95, "RPBE-D3": -0.82, "HSE06-D3": -1.05, "ωB97M-V": -1.09}, {"member": "fluorinated anatase TiO₂(001), with 4.7 terminal F per nm²", "note": "0.8 per nm²; O bonded to the surface's Ti at 2.06 Å, hydrogen-bonded; its class is unchecked against measurements", "r²SCAN+rVV10": -1.27, "rev-vdW-DF2": -1.07, "RPBE-D3": -0.85, "HSE06-D3": -1.04, "ωB97M-V": -1.22}, {"member": "hydroxylated anatase TiO₂(001), with 4.7 terminal OH per nm²", "note": "0.8 per nm²; hydrogen-bonded; its class is unchecked against measurements", "r²SCAN+rVV10": -0.85, "rev-vdW-DF2": -0.82, "RPBE-D3": -0.76, "HSE06-D3": -0.84, "ωB97M-V": -0.74}], "agreement": {"margin": 0.05, "all methods": {"on_each_member's_sign": {"agree": 3, "disagree": 0}, "on_each_pair's_order": {"agree": 2, "disagree": 0, "too_close_to_tell": 1}}, "rev-vdW-DF2 against r²SCAN+rVV10": {"on_each_member's_sign": {"agree": 3, "disagree": 0}, "on_each_pair's_order": {"agree": 3, "disagree": 0}, "mean_difference": 0.13, "mean_absolute_difference_as_percent_of_the_mean_size": 12.1, "mean_absolute_difference_in_changes_between_members_as_percent_of_their_mean_size": 40.5}, "RPBE-D3 against r²SCAN+rVV10": {"on_each_member's_sign": {"agree": 3, "disagree": 0}, "on_each_pair's_order": {"agree": 2, "disagree": 0, "too_close_to_tell": 1}, "mean_difference": 0.267, "mean_absolute_difference_as_percent_of_the_mean_size": 24.8, "mean_absolute_difference_in_changes_between_members_as_percent_of_their_mean_size": 78.6}, "HSE06-D3 against r²SCAN+rVV10": {"on_each_member's_sign": {"agree": 3, "disagree": 0}, "on_each_pair's_order": {"agree": 2, "disagree": 0, "too_close_to_tell": 1}, "mean_difference": 0.1, "mean_absolute_difference_as_percent_of_the_mean_size": 9.3, "mean_absolute_difference_in_changes_between_members_as_percent_of_their_mean_size": 52.4}, "ωB97M-V against r²SCAN+rVV10": {"on_each_member's_sign": {"agree": 3, "disagree": 0}, "on_each_pair's_order": {"agree": 3, "disagree": 0}, "mean_difference": 0.06, "mean_absolute_difference_as_percent_of_the_mean_size": 5.6, "mean_absolute_difference_in_changes_between_members_as_percent_of_their_mean_size": 21.4}}}]}